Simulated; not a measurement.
{"reaction": "TiF4 + In(CH3)3 → Ti(CH3)F3 + In(CH3)2F", "what": "Exchange of ligands in the gas: F on Ti changes places with CH3 on the In of In(CH3)3.", "about": "One reaction of two uncharged molecules in the gas. The first is a precursor for atomic layer or chemical vapour deposition, a fragment of one or the product of its earlier exchanges, and the other a co-reactant, etchant, by-product or radical that it may meet. Such reactions run where doses overlap, and are only analogues of those on a surface. The reaction was listed by rule, so the same pair may react faster in another way, and its molecules may never have been made. Each is taken as a monomer, though some, such as BH3 and many of Al's, dimerise. Formulas show which atoms are joined, and no multiple bonds.", "method": {"program": "PySCF 2.15.1, in Gaussian basis sets with density fitting. Elements beyond Kr have scalar-relativistic core potentials, and lighter ones no relativity.", "search": "The learned potential OrbMol-v2 searched each molecule's shapes, conformers and spins. It sought the path from random guesses with the bonds half made, and by drawing the free molecules together, and followed each saddle down on both sides. Isomers of one complex are taken to interconvert freely.", "structures": "The lowest few forms of each molecule and the lowest path's saddles were relaxed in ωB97X-D3(BJ), in def2-TZVP with def2-SVP on C and H. So were that path's intermediates, and the reactants' complex and the deepest one where the potential binds them by over 34 kJ/mol, in one whole spin. That functional also gave the harmonic vibrations (by finite differences), the dipoles, the Mayer bond orders and the Hirshfeld charges, whose free atoms are spherical, spin-restricted Hartree–Fock ones.", "energies": "Single points on those structures in def2-TZVPD, with no counterpoise correction. ωB97M-V is the main method, and each molecule has the spin that is lowest in it. Open shells are unrestricted, and so is a singlet saddle, pair's complex or molecule with a partly filled d shell, where ωB97X-D3(BJ) finds that lower. Those states were tested for stability only in that functional, from which the others start. The d⁰ molecules of Cr, Ru and Os were tested too, unless a doubt says otherwise, but are taken as open shells only where all four functionals prefer that by 8 kJ/mol or more, since exact exchange favours it. Other singlet molecules are restricted and untested. r²SCAN has no exact exchange, and usually puts barriers too low. Spin–orbit coupling is left out, but for the levels of free O, OH and halogen atoms, which are from separate first-order PBE0 runs in our DFT code.", "CCSD(T)": "On restricted Hartree–Fock orbitals with a frozen core, in def2-TZVPP, plus MP2's change on going to def2-QZVPP. It isn't extrapolated to a complete basis. Transition metals' outer s and p shells, and the d shells of Ga to Br and In to I, are correlated in these valence bases with no counterpoise correction, which overbinds their saddles and complexes (by up to 26 kJ/mol, or 39%, in a few tests in MP2).", "thermal_terms": "Ideal gases at 1 bar, of rigid rotors with unscaled harmonic vibrations, each in one conformer. The entropy of modes under about 100 cm⁻¹ is damped by Grimme's formula. All the methods share these terms.", "rates": "Transition-state theory from the free reactants over each saddle, with Eckart's tunnelling. That is in series with their meeting, as hard spheres 5 Å across, and with the products' parting, by detailed balance with such a meeting (or for a single product, with its falling apart at kT/h). They're forward rates, in the limit of high pressure, with any complex in a steady state. An error of 10 kJ/mol changes one eightfold at 300 °C. The shared entropies' error can be tenfold too, and isn't in the spread."}, "known_errors": ["Against measurements on small molecules, ωB97M-V missed three of our five marks. Its reaction enthalpies are off by 7 kJ/mol on average (8%) in 27 cases with no transition metal, which passed, and by 20 (24%) in 14 with one, which missed. Its 16 rates of abstraction are off threefold on average, which passed. Its 12 other rates are off twentyfold, and their changes between like cases by 106%, which missed. The worst are its only two of transition metals: Ti(NMe2)4 with NH3 is ten million times too slow, for no known reason, and Fe(CO)4 with H2, which changes spin, 20,000 times too fast. Its 20 activation energies are off by 7 kJ/mol (42%), which missed. In that order CCSD(T), which lacks that Ti case, is off by 6%, 16%, elevenfold, eightfold and 21%. Four more cases have no calculated rate. Nearly all the rates are of silanes and germanes, and none is of Mo, W, Ru, Rh or Ir, nor of an exchange between centres, a silylation, an addition to an oxo or a transfer of O.", "In 47 random cases with a rate, most of them small, a separate search from other random starts gave one over ten times higher in 1 (2%), by 300,000 times, and over ten times lower in 2.", "DFT refines only the potential's lowest saddle for a stage, unless that fails. "], "molecules": {"TiF4": {"spin": "singlet", "reacting_bonds": ["Ti–F 1.74 Å, order 0.98"], "dipole_D": 0.0, "symmetry_number": 12}, "In(CH3)3": {"spin": "singlet", "reacting_bonds": ["In–C 2.15 Å, order 1.03"], "charges_e": ["In +0.60"], "dipole_D": 0.01, "symmetry_number": 6}, "Ti(CH3)F3": {"spin": "singlet", "reacting_bonds": ["Ti–C 2.03 Å, order 1.15"], "dipole_D": 1.6, "symmetry_number": 3}, "In(CH3)2F": {"spin": "singlet", "reacting_bonds": ["In–F 1.98 Å, order 0.78"], "charges_e": ["In +0.68"], "dipole_D": 3.74, "symmetry_number": 2}}, "reaction_enthalpy_at_298_K_kJ_mol": {"ωB97M-V": 65.6, "PW6B95-D3(BJ)": 62.8, "PBE0-D3(BJ)": 68.0, "r²SCAN-D4": 69.6, "CCSD(T)": 65.9, "range": "6.8 kJ/mol, 10% of their mean size", "signs": "agree"}, "of_which_zero_point_kJ_mol": -0.7, "reaction_entropy_at_298_K_J_mol_K": 9.9, "ωB97M-V_reaction_free_energy_at_1_bar_kJ_mol": {"100 °C": 61.6, "200 °C": 60.2, "300 °C": 58.7, "400 °C": 57.2}, "paths": [{"whole_spin": "singlet", "tries": 64, "path": "The lowest found. A lower one may exist.", "stages": [{"saddle_between": "the reactants' complex and the products' complex, by descents on the potential, whose saddle is like this one", "imaginary_mode_cm-1": "68i", "enthalpy_over_the_free_reactants_at_298_K_kJ_mol": {"ωB97M-V": -0.1, "PW6B95-D3(BJ)": -1.5, "PBE0-D3(BJ)": 4.2, "r²SCAN-D4": -8.9, "CCSD(T)": -15.0, "range": "19.2 kJ/mol, of values near zero", "signs": "differ"}, "of_which_zero_point_kJ_mol": 6.9, "entropy_at_298_K_J_mol_K": -181.4, "parting": ["Ti–F 1.92 Å, order 0.57", "In–C 2.38 Å, order 0.36"], "forming": ["Ti–C 2.32 Å, order 0.69", "In–F 2.18 Å, order 0.25"], "charge_on_the_first_reactants_atoms_e": -0.22, "structure_Å": "Ti 0.00 0.00 0.00; F 0.99 1.32 -0.65; F -1.70 -0.80 0.40; F -0.17 0.79 1.57; F 1.05 -1.38 0.13; In -2.12 -1.77 -1.51; C -0.61 -0.08 -2.24; H -1.12 -0.49 -3.13; H -0.87 0.99 -2.29; H 0.45 -0.18 -2.49; C -4.03 -0.97 -1.98; H -4.22 -1.02 -3.06; H -4.07 0.08 -1.65; H -4.83 -1.53 -1.46; C -1.01 -3.57 -1.37; H -0.08 -3.48 -1.96; H -0.73 -3.73 -0.32; H -1.58 -4.44 -1.73"}], "lowest_complexes_found": [{"what": "the products' complex", "enthalpy_over_the_free_reactants_at_298_K_kJ_mol": {"ωB97M-V": -63.7, "PW6B95-D3(BJ)": -63.4, "PBE0-D3(BJ)": -51.5, "r²SCAN-D4": -61.7, "range": "12.2 kJ/mol, 20% of their mean size", "signs": "agree"}, "entropy_at_298_K_J_mol_K": -156.3, "parting": ["Ti–F 1.99 Å, order 0.48", "In–C 4.21 Å, order 0.00"], "forming": ["Ti–C 2.04 Å, order 1.18", "In–F 2.17 Å, order 0.29"], "other_bonds_between_the_two": ["F–In 2.21 Å, order 0.25"], "charge_on_the_first_reactants_atoms_e": -0.36}]}], "rates": {"°C": [100, 200, 300, 400], "log10_rate_constant_cm3_per_molecule_and_s": {"ωB97M-V": [-18.2, -16.3, -15.6, -15.5], "PW6B95-D3(BJ)": [-17.8, -16.0, -15.5, -15.3], "PBE0-D3(BJ)": [-18.6, -16.6, -16.0, -15.8], "r²SCAN-D4": [-18.8, -16.6, -15.3, -14.9], "CCSD(T)": [-18.3, -16.2, -15.0, -14.4], "range": [1.0, 0.6, 1.0, 1.4]}, "ωB97M-V_log10_chance_per_collision": [-8.6, -6.8, -6.2, -6.0], "ωB97M-V_limited_at_300_°C_by": "a saddle", "ωB97M-V_tunnelling_factor_at_the_highest_saddle": [1.0, 1.0, 1.0, 1.0]}, "doubts": ["Some of these results are doubtful; see the notes after them."], "notes_on_the_results": {"doubts": ["DFT didn't confirm the potential's lowest saddle for a stage of the singlet path, so the one given is from its next, which was up to 39 kJ/mol higher.", "Its highest saddle lies below the free reactants in electronic energy, where transition-state theory overstates the rate. No barrier was sought on the way into the complex before it."]}, "run_times": ["search over shapes, conformers and spins, with the learned potential OrbMol-v2, 4 runs (5 to 13 atoms): 15 to 18 s each on 4 vCPUs (AMD EPYC, Intel Xeon).", "ωB97X-D3(BJ) relaxations and vibrations, and single points in four functionals, in PySCF, 2 runs (5 to 8 atoms): 105 to 172 s each on 8 vCPUs (AMD EPYC).", "ωB97X-D3(BJ) relaxations and vibrations, and single points in four functionals, in PySCF, 2 runs (10 to 13 atoms): 242 to 356 s each on 4 vCPUs (AMD EPYC, Intel Xeon).", "search for a reaction's path, with the learned potential OrbMol-v2 (18 atoms): 253 s on 16 vCPUs (Intel Xeon).", "ωB97X-D3(BJ) saddle search and vibrations, and single points in four functionals, in PySCF (18 atoms): 4,662 s on 16 vCPUs (AMD EPYC).", "ωB97X-D3(BJ) relaxation of a complex, its vibrations, and single points in four functionals, in PySCF (18 atoms): 2,002 s on 16 vCPUs (AMD EPYC).", "CCSD(T) in a triple-zeta basis, and MP2 in that and a quadruple-zeta one, in PySCF (18 atoms): 8,056 s on 32 vCPUs (AMD EPYC).", "CCSD(T) in a triple-zeta basis, and MP2 in that and a quadruple-zeta one, in PySCF, 4 runs (5 to 13 atoms): 162 to 517 s each on 8 vCPUs (AMD EPYC)."]}